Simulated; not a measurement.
{"subject": "Diffusion of O along the Σ5 (310)[001] symmetric tilt boundary of Rh (fcc)", "series": ["Solutes and the host's own atoms diffusing along the Σ5 (310)[001] symmetric tilt boundary of Rh (fcc), in which the moving element changes", "Diffusion of O along grain boundaries of Rh (fcc), in which the boundary changes", "Diffusion of O along the Σ5 (310)[001] symmetric tilt boundary of metals, in which the host changes"], "method": "Plane-wave PAW r²SCAN, at a cutoff of 540 eV, with no spin–orbit coupling, zero-point energy, tunnelling or entropy. The periodic cell has 152 sites and one defect, 9.7 Å from its images. Its size is fixed, as are the atoms at its second boundary, 11.8 Å away. The perfect crystal's cell has 108 sites, and meshes that are about as dense. A learned potential proposed the defect's forms and the hops between them, some of several atoms at once, within about 4.5 Å of the boundary. An optimiser of ours then relaxed on r²SCAN's forces the forms that might be lowest, and the forms and saddles of the lowest routes, aiming at 0.03 eV/Å, on 4 k-points and with a Gaussian smearing of 0.25 eV. Those runs had no spin. Hops in which atoms pass from site to site in a ring round the cell were left out. Each relaxed hop was traced from end to end, in steps that move no atom by more than about 1 Å, so a short one may have no points but its ends and its top. No frequencies were calculated. Each energy is a single point on 28 k-points, with a search for lower electronic states, extrapolated from a smearing of 0.15 eV. There the program solves a few k-points and interpolates to the rest, and the search's trials take a coarser mesh. The other methods are such single points on r²SCAN's deciding structures, on 28 k-points, scaled to their own volume of Rh: PBEsol (510 eV, lengths × 0.9943) and RPBE (510 eV, lengths × 1.0142). Lengths, charges and moments are r²SCAN's. A route is a chain of hops that carries O on without end, at least partly along the named direction, and its migration barrier is its highest point over that defect's lowest form. Each activation energy counts from the lowest state in its own cell, so where the boundary binds the mover it can have a higher one than the crystal and still carry more. An activation energy adds the cost of forming that defect from the lowest state of O in the same cell, with the host's atoms taken from or given to the perfect crystal. O was made to travel only as an interstitial.", "known_errors": "In random cases without a gap, a second search, twice as hard and on another potential, changed the easiest direction's value by 0.03 eV on average (2% of the mean value), and by over 0.1 eV in 4 of 32, and the other direction's by 0.02 eV on average (1% of the mean value), and by over 0.1 eV in 3 of 32. In tests, mostly of metals' grain boundaries, a new search in a cell of about twice the area changed the easiest direction's value by 0.15 eV on average (8% of the mean value), and by over 0.1 eV in 7 of 12, and the other direction's by 0.13 eV on average (6% of the mean value), and by over 0.1 eV in 3 of 11. One ordered boundary or interface at 0 K isn't a real one, which is more disordered and has many routes.", "lab_check": "This sort missed its lab check, of activation energies in metals. Differences between guests in one metal were off by 0.41 eV, or 148% of their measured size. Differences between metals' self-diffusion were off by 0.50 eV, or 54% of their measured size. Most guests' measurements are of the triple product, which includes segregation, and were compared with the route's top over the guest in the perfect crystal. The median of three of our higher-energy boundaries stood for a polycrystal. Each was taken in its easiest direction, though a real polycrystal needs the harder ones too.", "clean_boundary": {"method": "r²SCAN", "crystal": "fcc", "sigma": 5, "disorientation_deg": 36.87, "energy_J_m2": 1.458, "excess_volume_A": 0.35, "work_of_separation_J_m2": 4.14, "roomiest_hole_radius_A": 2.08, "roomiest_hole_radius_in_the_bulk_A": 1.9, "repeat_in_coincidence_cells": 1, "found_by": "A search of 3,467 trials on interatomic potentials, ranked by the learned PET-MAD, varied the grains' slide, the boundary's number of atoms and its repeat, at the crystal's composition. r²SCAN relaxed the lowest candidates, and this is the lowest of those that ended soundly, or the simplest that ties with it."}, "in_the_perfect_crystal": [{"defect": "O on a site", "searched": {"PET-MAD": {"starts": 5, "forms": 1}, "r²SCAN": {"forms": 1}}, "forms": [{"form": "A", "O": {"neighbours_A": {"Rh": [1.97, 1.97, 1.97]}, "next_atom_beyond_those_A": 2.9, "Voronoi_volume_A3": 12.9, "from_the_nearest_Rh_site_A": 1.05, "Bader_charge_e": -0.8}, "over_the_lowest_form_eV": {"r²SCAN": 0.0}}], "lowest_form_over_the_lowest_state_of_O_here_eV": {"r²SCAN": 0.28, "PBEsol": 0.25, "RPBE": 0.17}}, {"defect": "O as an interstitial", "searched": {"PET-MAD": {"starts": 23, "forms": 2, "paths": 8}, "r²SCAN": {"forms": 2, "paths": 1}}, "forms": [{"form": "A", "O": {"neighbours_A": {"Rh": [1.91, 1.91, 1.91, 1.91]}, "next_atom_beyond_those_A": 3.17, "Voronoi_volume_A3": 10.2, "Bader_charge_e": -0.87}, "over_the_lowest_form_eV": {"r²SCAN": 0.0}}, {"form": "B", "O": {"neighbours_A": {"Rh": [2.05, 2.05, 2.05, 2.05, 2.05, 2.05]}, "next_atom_beyond_those_A": 3.33, "Voronoi_volume_A3": 8.6, "Bader_charge_e": -0.92}, "over_the_lowest_form_eV": {"r²SCAN": 0.99}}], "lowest_form_over_the_lowest_state_of_O_here_eV": {"r²SCAN": 0.0, "PBEsol": 0.0, "RPBE": 0.0}, "main_hops": [{"hop": 1, "between_forms": ["A", "B"], "atoms_that_move_A": [["O", 1.64]], "O_at_the_top": {"neighbours_A": {"Rh": [1.88, 1.88, 1.88]}, "next_atom_beyond_those_A": 2.52, "Voronoi_volume_A3": 9.6, "Bader_charge_e": -0.89}, "top_over_its_two_ends_eV": {"r²SCAN": [1.53, 0.53]}, "top_over_the_lowest_form_eV": {"r²SCAN": 1.53}}], "lowest_route_in_any_direction": {"hops_in_a_repeat": 2, "repeat_A": 2.69, "highest_hop": 1, "migration_barrier_eV": {"r²SCAN": 1.53, "PBEsol": 1.48, "RPBE": 1.33}}}], "at_the_boundary": [{"defect": "O on a site", "searched": {"PET-MAD": {"starts": 23, "forms": 9}, "r²SCAN": {"forms": 1}}, "forms": [{"form": "A", "O": {"height_A": 1.53, "neighbours_A": {"Rh": [2.01, 2.04, 2.13, 2.13]}, "next_atom_beyond_those_A": 3.01, "Voronoi_volume_A3": 13.4, "from_the_nearest_Rh_site_A": 1.31, "Bader_charge_e": -0.86}, "host_atoms_well_off_their_sites": 1, "over_the_lowest_form_eV": {"r²SCAN": 0.0}}], "lowest_form_over_the_lowest_state_of_O_here_eV": {"r²SCAN": 0.37, "PBEsol": 0.44, "RPBE": 0.31}}, {"defect": "O as an interstitial", "searched": {"PET-MAD": {"starts": 69, "forms": 21, "paths": 318}, "r²SCAN": {"forms": 8, "paths": 8, "further_tops_looked_at": 17}}, "forms": [{"form": "A", "O": {"height_A": 0.38, "neighbours_A": {"Rh": [1.96, 1.99, 2.01, 2.05]}, "next_atom_beyond_those_A": 2.77, "Voronoi_volume_A3": 10.6, "Bader_charge_e": -0.88}, "over_the_lowest_form_eV": {"r²SCAN": 0.0}}, {"form": "B", "O": {"height_A": 1.76, "neighbours_A": {"Rh": [1.99, 2.02, 2.02, 2.05]}, "next_atom_beyond_those_A": 2.86, "Voronoi_volume_A3": 11.7, "Bader_charge_e": -0.88}, "host_atoms_well_off_their_sites": 1, "over_the_lowest_form_eV": {"r²SCAN": 0.01}}, {"form": "C", "O": {"height_A": 0.68, "neighbours_A": {"Rh": [1.98, 2.0, 2.0, 2.0]}, "next_atom_beyond_those_A": 2.68, "Voronoi_volume_A3": 11.1, "Bader_charge_e": -0.89}, "over_the_lowest_form_eV": {"r²SCAN": 0.18}}, {"form": "D", "O": {"height_A": 0.42, "neighbours_A": {"Rh": [2.05, 2.05, 2.06, 2.07, 2.07]}, "next_atom_beyond_those_A": 3.01, "Voronoi_volume_A3": 10.7, "Bader_charge_e": -0.9}, "over_the_lowest_form_eV": {"r²SCAN": 0.22}}, {"form": "E", "O": {"height_A": 0.2, "neighbours_A": {"Rh": [1.95, 1.99, 2.01, 2.01]}, "next_atom_beyond_those_A": 2.66, "Voronoi_volume_A3": 11.1, "Bader_charge_e": -0.89}, "over_the_lowest_form_eV": {"r²SCAN": 0.27}}], "lowest_form_over_the_lowest_state_of_O_here_eV": {"r²SCAN": 0.0, "PBEsol": 0.0, "RPBE": 0.0}, "main_hops": [{"hop": 1, "between_forms": ["A", "D"], "atoms_that_move_A": [["O", 1.07]], "O_at_the_top": {"height_A": 0.07, "neighbours_A": {"Rh": [2.02, 2.03, 2.05, 2.05]}, "next_atom_beyond_those_A": 2.51, "Voronoi_volume_A3": 10.7, "Bader_charge_e": -0.91}, "top_over_its_two_ends_eV": {"r²SCAN": [0.32, 0.1]}, "top_over_the_lowest_form_eV": {"r²SCAN": 0.32}}, {"hop": 2, "between_forms": ["A", "C"], "atoms_that_move_A": [["O", 1.36]], "O_at_the_top": {"height_A": 0.29, "neighbours_A": {"Rh": [1.97, 1.97, 2.0]}, "next_atom_beyond_those_A": 2.28, "Voronoi_volume_A3": 11.0, "Bader_charge_e": -0.89}, "top_over_its_two_ends_eV": {"r²SCAN": [0.38, 0.2]}, "top_over_the_lowest_form_eV": {"r²SCAN": 0.38}}, {"hop": 3, "between_forms": ["A", "E"], "atoms_that_move_A": [["O", 0.95]], "O_at_the_top": {"height_A": 0.29, "neighbours_A": {"Rh": [1.97, 1.97, 2.0]}, "next_atom_beyond_those_A": 2.28, "Voronoi_volume_A3": 11.0, "Bader_charge_e": -0.89}, "top_over_its_two_ends_eV": {"r²SCAN": [0.39, 0.11]}, "top_over_the_lowest_form_eV": {"r²SCAN": 0.39}}, {"hop": 4, "between_forms": ["E", "A"], "atoms_that_move_A": [["O", 1.8]], "O_at_the_top": {"height_A": 0.77, "neighbours_A": {"Rh": [2.0, 2.02, 2.03]}, "next_atom_beyond_those_A": 2.36, "Voronoi_volume_A3": 10.6, "Bader_charge_e": -0.89}, "top_over_its_two_ends_eV": {"r²SCAN": [0.16, 0.43]}, "top_over_the_lowest_form_eV": {"r²SCAN": 0.43}}, {"hop": 5, "between_forms": ["E", "E"], "atoms_that_move_A": [["O", 1.7]], "O_at_the_top": {"height_A": 0.0, "neighbours_A": {"Rh": [1.96, 2.0, 2.0, 2.2, 2.21]}, "next_atom_beyond_those_A": 2.82, "Voronoi_volume_A3": 10.5, "Bader_charge_e": -0.91}, "top_over_its_two_ends_eV": {"r²SCAN": [0.41, 0.41]}, "top_over_the_lowest_form_eV": {"r²SCAN": 0.69}}, {"hop": 6, "between_forms": ["C", "D"], "atoms_that_move_A": [["O", 1.51]], "O_at_the_top": {"height_A": 0.49, "neighbours_A": {"Rh": [1.9, 1.97, 1.99]}, "next_atom_beyond_those_A": 2.38, "Voronoi_volume_A3": 11.5, "Bader_charge_e": -0.89}, "top_over_its_two_ends_eV": {"r²SCAN": [0.53, 0.49]}, "top_over_the_lowest_form_eV": {"r²SCAN": 0.71}}], "lowest_route_along_[001]": {"hops_in_a_repeat": 3, "repeat_A": {"[001]": 3.8, "[1-30]": 0.0}, "highest_hop": 5, "migration_barrier_eV": {"r²SCAN": 0.69, "PBEsol": 0.72, "RPBE": 0.62}}, "lowest_route_along_[1-30]": {"hops_in_a_repeat": 6, "repeat_A": {"[001]": 0.0, "[1-30]": 6.01}, "highest_hop": 6, "migration_barrier_eV": {"r²SCAN": 0.71, "PBEsol": 0.71, "RPBE": 0.61}}}], "result": {"in the perfect crystal": {"carried_in_r²SCAN_by": "O as an interstitial", "activation_energy_eV": {"r²SCAN": 1.53, "PBEsol": 1.48, "RPBE": 1.33}}, "along [001]": {"carried_in_r²SCAN_by": "O as an interstitial", "activation_energy_eV": {"r²SCAN": 0.69, "PBEsol": 0.72, "RPBE": 0.62}}, "along [1-30]": {"carried_in_r²SCAN_by": "O as an interstitial", "activation_energy_eV": {"r²SCAN": 0.71, "PBEsol": 0.71, "RPBE": 0.61}}, "segregation_energy_eV_negative_if_bound": {"r²SCAN": -1.34, "PBEsol": -1.53, "RPBE": -1.26}, "easiest_top_over_the_lowest_state_in_the_perfect_crystal_eV": {"r²SCAN": -0.66, "PBEsol": -0.82, "RPBE": -0.65}, "easiest_direction_less_the_perfect_crystal_eV": {"r²SCAN": -0.84, "PBEsol": -0.77, "RPBE": -0.72}, "agreement": "The methods agree on the sign. In r²SCAN, PBEsol and RPBE the activation energy is lower along the boundary. They span 0.12 eV, or 14% of the largest.", "with_the_segregation_energy_counted": {"about": "That difference plus the segregation energy is the change in the activation energy of the flux of O, while it's dilute and in equilibrium with the perfect crystal. A strongly bound one soon fills its sites, and then gains less.", "easiest_direction_less_the_perfect_crystal_eV": {"r²SCAN": -2.18, "PBEsol": -2.3, "RPBE": -1.99}, "agreement": "The methods agree on the sign. In r²SCAN, PBEsol and RPBE that flux has a lower activation energy along the boundary. They span 0.31 eV, or 13% of the largest."}, "log10_rates": {"about": "The common logarithm of (kT/h) exp(−E/kT), per second, with that activation energy as E. The prefactor is assumed, and entropies and correlation are left out, so it may be off by a few powers of ten.", "at_100_C": {"easiest direction": {"r²SCAN": 3.6, "PBEsol": 3.3, "RPBE": 4.7, "spread": 1.4}, "perfect crystal": {"r²SCAN": -7.8, "PBEsol": -7.1, "RPBE": -5.1, "spread": 2.7}}, "at_400_C": {"easiest direction": {"r²SCAN": 8.0, "PBEsol": 7.8, "RPBE": 8.6, "spread": 0.8}, "perfect crystal": {"r²SCAN": 1.7, "PBEsol": 2.1, "RPBE": 3.2, "spread": 1.5}}}}, "structures": {"of": "O as an interstitial, at the boundary, relaxed in r²SCAN", "cell_A": [[7.6012, 6.0093, 0.0], [-7.6012, 6.0093, 0.0], [0.0, 0.0, 23.541]], "boundary_at_z_A": 11.77, "symbols": "Rh Rh Rh Rh Rh Rh Rh Rh Rh Rh Rh Rh Rh Rh Rh Rh Rh Rh Rh Rh Rh Rh Rh Rh Rh Rh Rh Rh Rh Rh Rh Rh Rh Rh Rh Rh Rh Rh Rh Rh Rh Rh Rh Rh Rh Rh Rh Rh Rh Rh Rh Rh Rh Rh Rh Rh Rh Rh Rh Rh Rh Rh Rh Rh Rh Rh Rh Rh Rh Rh Rh Rh Rh Rh Rh Rh Rh Rh Rh Rh Rh Rh Rh Rh Rh Rh Rh Rh Rh Rh Rh Rh Rh Rh Rh Rh Rh Rh Rh Rh Rh Rh Rh Rh Rh Rh Rh Rh Rh Rh Rh Rh Rh Rh Rh Rh Rh Rh Rh Rh Rh Rh Rh Rh Rh Rh Rh Rh Rh Rh Rh Rh Rh Rh Rh Rh Rh Rh Rh Rh Rh Rh Rh Rh Rh Rh Rh Rh Rh Rh Rh Rh O", "lowest_form_A": [[-1.9, 8.8, 0.58], [-3.8, 6.89, 0.99], [-1.9, 11.11, 1.77], [-1.9, 8.11, 21.77], [-3.8, 9.9, 22.55], [-1.9, 11.8, 22.96], [1.9, 2.79, 0.58], [0.0, 0.88, 0.99], [1.9, 5.11, 1.77], [1.9, 2.1, 21.77], [0.0, 3.89, 22.55], [1.9, 5.79, 22.96], [1.9, 8.8, 0.58], [0.0, 6.89, 0.99], [1.9, 11.11, 1.77], [1.9, 8.11, 21.77], [0.0, 9.9, 22.55], [1.9, 11.8, 22.96], [5.7, 8.8, 0.58], [3.8, 6.89, 0.99], [5.7, 11.11, 1.77], [5.7, 8.11, 21.77], [3.8, 9.9, 22.55], [5.7, 11.8, 22.96], [-3.8, 9.31, 2.26], [-1.9, 7.52, 2.84], [-3.8, 11.71, 3.48], [-1.9, 9.91, 4.1], [-3.8, 8.12, 4.68], [-1.91, 6.33, 5.25], [-3.8, 10.52, 5.88], [-1.89, 8.72, 6.48], [-3.81, 6.94, 7.07], [-1.9, 11.14, 7.65], [-3.81, 9.34, 8.28], [-1.9, 7.53, 8.88], [-3.8, 11.76, 9.47], [-1.9, 9.92, 9.99], [-3.75, 8.1, 10.71], [-1.92, 6.24, 11.18], [-1.92, 9.2, 12.36], [-3.82, 11.1, 12.78], [-1.92, 6.89, 13.56], [-3.77, 8.69, 14.12], [-1.9, 10.49, 14.64], [-3.79, 6.29, 15.29], [-1.88, 8.09, 15.92], [-3.79, 9.9, 16.48], [-1.9, 11.69, 17.05], [-3.8, 7.49, 17.67], [-1.9, 9.31, 18.29], [-3.8, 11.1, 18.87], [-1.9, 6.88, 19.44], [-3.8, 8.69, 20.07], [-1.9, 10.51, 20.7], [-3.8, 6.3, 21.28], [-0.0, 3.3, 2.26], [1.9, 1.51, 2.85], [-0.0, 5.7, 3.48], [1.9, 3.9, 4.11], [-0.0, 2.11, 4.68], [1.9, 0.32, 5.26], [-0.0, 4.52, 5.87], [1.89, 2.72, 6.5], [-0.0, 0.93, 7.08], [1.9, 5.14, 7.63], [-0.02, 3.34, 8.27], [1.89, 1.52, 8.91], [-0.02, 5.79, 9.44], [1.95, 4.01, 9.98], [-0.13, 2.04, 10.76], [1.91, 0.24, 11.2], [2.07, 3.04, 12.37], [-0.07, 5.17, 12.8], [1.91, 0.83, 13.6], [-0.01, 2.67, 14.09], [1.9, 4.47, 14.65], [-0.01, 0.28, 15.26], [1.9, 2.09, 15.9], [-0.0, 3.89, 16.47], [1.9, 5.68, 17.05], [-0.0, 1.48, 17.67], [1.9, 3.3, 18.29], [0.0, 5.09, 18.87], [1.9, 0.88, 19.44], [-0.0, 2.68, 20.06], [1.9, 4.5, 20.7], [0.0, 0.29, 21.28], [-0.0, 9.32, 2.26], [1.9, 7.52, 2.84], [-0.0, 11.71, 3.48], [1.9, 9.91, 4.1], [0.0, 8.12, 4.67], [1.9, 6.33, 5.24], [-0.0, 10.53, 5.88], [1.9, 8.72, 6.48], [-0.0, 6.93, 7.04], [1.88, 11.15, 7.66], [-0.0, 9.33, 8.27], [1.89, 7.54, 8.89], [-0.01, 11.73, 9.51], [1.89, 9.94, 10.01], [-0.02, 8.17, 10.76], [1.91, 6.33, 11.18], [1.9, 9.19, 12.35], [-0.0, 11.1, 12.76], [1.91, 6.88, 13.57], [-0.01, 8.69, 14.04], [1.89, 10.47, 14.64], [-0.0, 6.29, 15.26], [1.9, 8.1, 15.9], [-0.0, 9.9, 16.47], [1.9, 11.69, 17.05], [0.0, 7.49, 17.68], [1.9, 9.3, 18.29], [-0.0, 11.1, 18.87], [1.9, 6.88, 19.44], [0.0, 8.7, 20.07], [1.9, 10.51, 20.69], [0.0, 6.3, 21.28], [3.8, 9.31, 2.26], [5.7, 7.52, 2.85], [3.8, 11.72, 3.48], [5.7, 9.91, 4.11], [3.8, 8.12, 4.68], [5.7, 6.33, 5.26], [3.79, 10.53, 5.88], [5.69, 8.72, 6.5], [3.8, 6.93, 7.06], [5.69, 11.15, 7.65], [3.78, 9.34, 8.26], [5.68, 7.52, 8.89], [3.79, 11.74, 9.49], [5.64, 9.94, 9.99], [3.8, 8.16, 10.75], [5.66, 6.2, 11.19], [5.64, 9.21, 12.38], [3.78, 11.11, 12.78], [5.68, 6.88, 13.54], [3.79, 8.68, 14.07], [5.68, 10.49, 14.66], [3.8, 6.29, 15.27], [5.7, 8.1, 15.89], [3.8, 9.9, 16.47], [5.7, 11.69, 17.06], [3.8, 7.49, 17.66], [5.7, 9.3, 18.29], [3.8, 11.1, 18.86], [5.7, 6.88, 19.44], [3.8, 8.69, 20.07], [5.7, 10.51, 20.69], [3.8, 6.3, 21.28], [0.56, 3.82, 11.39]], "top_of_the_easiest_route_A": [[-1.9, 8.8, 0.58], [-3.8, 6.89, 0.99], [-1.9, 11.11, 1.77], [-1.9, 8.11, 21.77], [-3.8, 9.9, 22.55], [-1.9, 11.8, 22.96], [1.9, 2.79, 0.58], [0.0, 0.88, 0.99], [1.9, 5.11, 1.77], [1.9, 2.1, 21.77], [0.0, 3.89, 22.55], [1.9, 5.79, 22.96], [1.9, 8.8, 0.58], [0.0, 6.89, 0.99], [1.9, 11.11, 1.77], [1.9, 8.11, 21.77], [0.0, 9.9, 22.55], [1.9, 11.8, 22.96], [5.7, 8.8, 0.58], [3.8, 6.89, 0.99], [5.7, 11.11, 1.77], [5.7, 8.11, 21.77], [3.8, 9.9, 22.55], [5.7, 11.8, 22.96], [-3.8, 9.32, 2.26], [-1.9, 7.52, 2.85], [-3.8, 11.72, 3.47], [-1.9, 9.92, 4.1], [-3.8, 8.12, 4.68], [-1.9, 6.34, 5.25], [-3.8, 10.54, 5.87], [-1.9, 8.74, 6.49], [-3.8, 6.95, 7.07], [-1.92, 11.17, 7.65], [-3.8, 9.36, 8.26], [-1.9, 7.55, 8.88], [-3.83, 11.81, 9.46], [-1.94, 9.97, 10.0], [-3.74, 8.11, 10.7], [-1.88, 6.25, 11.18], [-1.93, 9.19, 12.36], [-3.81, 11.1, 12.85], [-1.9, 6.86, 13.55], [-3.8, 8.63, 14.1], [-1.92, 10.47, 14.63], [-3.79, 6.25, 15.28], [-1.9, 8.08, 15.9], [-3.8, 9.88, 16.48], [-1.9, 11.67, 17.06], [-3.8, 7.48, 17.68], [-1.9, 9.29, 18.3], [-3.8, 11.08, 18.87], [-1.9, 6.87, 19.45], [-3.8, 8.68, 20.07], [-1.9, 10.5, 20.7], [-3.8, 6.3, 21.28], [-0.0, 3.31, 2.26], [1.9, 1.51, 2.85], [0.0, 5.71, 3.47], [1.9, 3.91, 4.1], [-0.0, 2.12, 4.67], [1.9, 0.33, 5.25], [-0.0, 4.53, 5.87], [1.9, 2.72, 6.49], [-0.0, 0.94, 7.07], [1.9, 5.15, 7.64], [-0.01, 3.35, 8.26], [1.9, 1.54, 8.9], [0.02, 5.8, 9.46], [1.9, 3.93, 9.96], [-0.06, 2.1, 10.71], [1.9, 0.28, 11.21], [1.9, 2.84, 12.3], [-0.01, 5.09, 12.85], [1.89, 0.78, 13.64], [-0.01, 2.62, 14.09], [1.9, 4.43, 14.69], [-0.02, 0.24, 15.28], [1.9, 2.06, 15.91], [-0.01, 3.87, 16.48], [1.9, 5.67, 17.06], [-0.0, 1.47, 17.68], [1.9, 3.28, 18.29], [-0.0, 5.08, 18.87], [1.9, 0.86, 19.44], [-0.0, 2.67, 20.07], [1.9, 4.49, 20.7], [0.0, 0.28, 21.28], [0.0, 9.32, 2.26], [1.9, 7.52, 2.84], [-0.0, 11.72, 3.47], [1.9, 9.93, 4.09], [0.0, 8.13, 4.67], [1.9, 6.34, 5.24], [-0.0, 10.55, 5.87], [1.9, 8.76, 6.47], [0.01, 6.96, 7.05], [1.9, 11.18, 7.66], [-0.01, 9.38, 8.26], [1.9, 7.6, 8.83], [-0.01, 11.75, 9.5], [1.9, 9.97, 10.0], [-0.08, 8.24, 10.71], [1.9, 6.65, 11.2], [1.9, 9.15, 12.35], [0.0, 11.07, 12.75], [1.89, 6.88, 13.66], [-0.02, 8.68, 14.06], [1.9, 10.41, 14.64], [-0.01, 6.28, 15.3], [1.9, 8.09, 15.93], [-0.01, 9.88, 16.48], [1.9, 11.66, 17.05], [-0.01, 7.48, 17.68], [1.9, 9.29, 18.3], [0.0, 11.09, 18.87], [1.9, 6.87, 19.44], [0.0, 8.69, 20.07], [1.9, 10.51, 20.7], [0.0, 6.29, 21.28], [3.8, 9.32, 2.26], [5.7, 7.52, 2.85], [3.8, 11.72, 3.47], [5.7, 9.92, 4.1], [3.8, 8.13, 4.67], [5.7, 6.34, 5.25], [3.8, 10.55, 5.87], [5.7, 8.74, 6.49], [3.79, 6.96, 7.05], [5.71, 11.17, 7.65], [3.8, 9.38, 8.26], [5.69, 7.55, 8.88], [3.8, 11.75, 9.5], [5.73, 9.97, 10.0], [3.88, 8.24, 10.72], [5.68, 6.25, 11.18], [5.72, 9.19, 12.36], [3.78, 11.07, 12.75], [5.69, 6.86, 13.55], [3.81, 8.68, 14.06], [5.71, 10.47, 14.63], [3.81, 6.28, 15.3], [5.7, 8.08, 15.9], [3.8, 9.88, 16.48], [5.7, 11.67, 17.06], [3.8, 7.48, 17.68], [5.7, 9.29, 18.3], [3.8, 11.08, 18.87], [5.7, 6.87, 19.45], [3.8, 8.69, 20.07], [5.7, 10.5, 20.7], [3.8, 6.3, 21.28], [1.9, 4.78, 11.78]]}, "run_times": ["search for forms and paths on the learned potential PET-MAD, 15 runs (108 to 153 atoms): 3 to 1,166 s each on 8 vCPUs (AMD EPYC, Intel Xeon).", "search for forms and paths on the learned potential PET-MAD (153 atoms): 3,429 s on 16 vCPUs (AMD EPYC).", "r²SCAN relaxations of forms, paths and saddles in the DFT code, 28 runs (152 to 153 atoms): 99 to 2,341 s each on 16 vCPUs (AMD EPYC, Intel Xeon, Intel Xeon 6975P-C, Intel Xeon Platinum 8259CL, Intel Xeon Platinum 8488C).", "r²SCAN single point, with a search for lower electronic states, in the DFT code, 6 runs (108 to 152 atoms): 495 to 1,922 s each on 16 vCPUs (AMD EPYC, Intel Xeon, Intel Xeon 6975P-C).", "PBEsol stresses of the perfect crystal, for its lattice, in the DFT code (1 atoms): 6 s on 16 vCPUs (AMD EPYC).", "PBEsol single point, with a search for lower electronic states, in the DFT code, 5 runs (108 to 152 atoms): 155 to 1,533 s each on 16 vCPUs (AMD EPYC, Intel Xeon, Intel Xeon Platinum 8488C).", "RPBE stresses of the perfect crystal, for its lattice, in the DFT code (1 atoms): 5 s on 16 vCPUs (AMD EPYC).", "RPBE single point, with a search for lower electronic states, in the DFT code, 5 runs (108 to 152 atoms): 250 to 827 s each on 16 vCPUs (AMD EPYC, AMD EPYC 9755, Intel Xeon, Intel Xeon 6975P-C).", "r²SCAN single point, with a search for lower electronic states, in the DFT code, 11 runs (153 atoms): 53 to 64 s each on one H100.", "PBEsol single point, with a search for lower electronic states, in the DFT code, 5 runs (108 to 153 atoms): 22 to 37 s each on one H100.", "RPBE single point, with a search for lower electronic states, in the DFT code, 5 runs (108 to 153 atoms): 24 to 42 s each on one H100.", "r²SCAN relaxations of forms, paths and saddles in the DFT code, 4 runs (108 to 109 atoms): 280 to 502 s each on 8 vCPUs (AMD EPYC, AMD EPYC 9755, Intel Xeon).", "r²SCAN single point, with a search for lower electronic states, in the DFT code (108 atoms): 37 s on one H200."]}